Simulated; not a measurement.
{"formula": "Pt2SnBi", "space_group": "Pmmn", "property": "Bader charges", "method": {"name": "r²SCAN, with Bader's analysis of the density", "program": "our DFT code", "known_error": "In our tests on over 100 crystals, our DFT code's and VASP's mean charges of an element differed by 0.01 e in the median, and by about 0.3 e at most, in perchlorates, where our DFT code's match a calculation with all the electrons."}, "notes": ["A Bader charge is not an oxidation state: in a salt it's usually smaller, and in an alloy it also counts how the atoms share the space.", "Our own script averages the atoms' charges, and gives any maximum of the density on a bond between two like atoms of a non-metal or metalloid to those atoms.", "Electrons between the atoms, as in an electride, count as an atom's unless the density has a maximum there.", "The values leave out spin–orbit coupling."], "caution": "The crystal's structure or ground state is in some doubt; see the notes after the results.", "values": {"mean_charges_e": {"Pt": -0.81, "Sn": 0.98, "Bi": 0.63}, "mean_basin_volumes_Å3": {"Pt": 22.3, "Sn": 18.2, "Bi": 23.7}}, "structure": {"origin_choice": 2, "cell": {"a": 4.193, "b": 5.534, "c": 7.469}, "sites": [["Pt", "4e", 0.25, 0.5026, 0.2324], ["Sn", "2a", 0.25, 0.25, 0.9209], ["Bi", "2b", 0.25, 0.75, 0.5823]], "relaxed_in": "r²SCAN", "starting_structure": "a guess, made by putting other elements into another crystal's structure, and relaxing or resizing it with learned potentials"}, "ground_state": {"method": "r²SCAN", "program": "our DFT code", "energy_above_hull_meV_per_atom": 3, "magnetic_order": "none"}, "notes_on_the_results": {"notes": ["The remaining notes are on the crystal's structure and ground state.", "Learned potentials relaxed some other structures of this formula and put them higher, and DFT didn't calculate them, so one may still be lower."]}, "run_times": {"this_property": ["Our DFT code, r²SCAN single point with Bader charges (8 atoms, 504 k-points): 29 s on 4 vCPUs (AMD EPYC)."]}}